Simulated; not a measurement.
{"formula": "Co2PtS4", "space_group": "Fd-3m", "property": "phonon spectrum", "method": {"name": "harmonic phonons by finite displacements in r²SCAN", "program": "The DFT code for the forces and phonopy 4.13 for the interpolation, with our own scripts for the force constants and sums", "known_error": "In our tests on crystals that r²SCAN makes metals without moments, the entropy at 298 K was typically 2% from the measured one and at worst 13% too low (13 crystals), the highest optical frequency at Γ, without any longitudinal shift, typically 4% and at worst 14% (14), and the zone's boundary wasn't tested."}, "notes": ["The force constants are from frozen waves at 3 distinct wavevectors, on a superlattice that is at least 13 Å across.", "The electrons are smeared by 0.15 eV, which weakens any anomaly that comes from the Fermi surface.", "The sums over the modes are given whether or not the crystal survives to each temperature, and leave out anharmonicity, thermal expansion and the electrons' part.", "The k-points can move a metal's low modes far: in our tests a denser mesh raised one by half in one metal, and made a large imaginary one real in another.", "An instability that the Fermi surface causes between the calculated wavevectors could be missed, as could a weak one to a uniform strain.", "The Debye temperature is that of a Debye spectrum with the same mean frequency, and can lie far from the usual one, which rests on the sound waves.", "The dispersion's lines are in the reciprocal axes of the conventional cell, and run from Γ up to the wave that doubles the primitive cell. A point with * is interpolated, which is least sure for the lowest branches, and can make a real mode imaginary.", "The values leave out spin–orbit coupling."], "values": {"has_imaginary_modes": false, "highest_frequency_cm-1": 439, "optical_frequencies_at_gamma_cm-1": [91, 91, 91, 120, 120, 120, 173, 173, 173, 230, 230, 234, 234, 234, 255, 255, 268, 268, 268, 273, 285, 285, 307, 307, 307, 322, 322, 322, 322, 322, 322, 368, 368, 368, 377, 377, 377, 433, 439], "frequencies_at_zone_boundary_cm-1": {"L": [56, 56, 82, 82, 101, 102, 112, 112, 164, 180, 187, 187, 194, 194, 194, 221, 221, 257, 257, 257, 275, 275, 283, 283, 288, 299, 318, 318, 323, 323, 331, 334, 334, 335, 361, 361, 367, 367, 370, 388, 420, 422], "X": [68, 68, 96, 96, 102, 102, 120, 120, 177, 177, 183, 183, 184, 184, 185, 185, 240, 240, 268, 268, 281, 281, 295, 295, 296, 296, 309, 309, 317, 317, 341, 341, 341, 341, 352, 352, 359, 359, 393, 393, 402, 402]}, "dispersion_cm-1": {"(ζ, 0, 0)": {"ζ = 0": [0, 0, 0, 91, 91, 91, 120, 120, 120, 173, 173, 173, 230, 230, 234, 234, 234, 255, 255, 268, 268, 268, 273, 285, 285, 307, 307, 307, 321, 321, 321, 322, 322, 322, 368, 368, 368, 377, 377, 377, 433, 439], "ζ = 1/2*": [42, 42, 83, 94, 95, 95, 123, 123, 131, 168, 168, 176, 209, 215, 215, 220, 232, 259, 261, 262, 266, 273, 273, 292, 303, 307, 307, 315, 317, 321, 321, 324, 333, 333, 362, 362, 371, 373, 373, 380, 422, 429], "ζ = 1": [68, 68, 96, 96, 102, 102, 120, 120, 177, 177, 183, 183, 184, 184, 185, 185, 240, 240, 268, 268, 281, 281, 295, 295, 296, 296, 309, 309, 317, 317, 341, 341, 341, 341, 352, 352, 359, 359, 393, 393, 402, 402]}, "(ζ, ζ, 0)": {"ζ = 0": [0, 0, 0, 91, 91, 91, 120, 120, 120, 173, 173, 173, 230, 230, 234, 234, 234, 255, 255, 268, 268, 268, 273, 285, 285, 307, 307, 307, 321, 321, 321, 322, 322, 322, 368, 368, 368, 377, 377, 377, 433, 439], "ζ = 1/2*": [58, 63, 83, 90, 98, 100, 115, 132, 143, 165, 171, 187, 193, 210, 214, 216, 220, 250, 265, 267, 270, 271, 274, 291, 301, 305, 307, 316, 324, 325, 326, 331, 333, 338, 357, 357, 365, 367, 383, 384, 416, 422], "ζ = 1": [68, 68, 96, 96, 102, 102, 120, 120, 177, 177, 183, 183, 184, 184, 185, 185, 240, 240, 268, 268, 281, 281, 295, 295, 296, 296, 309, 309, 317, 317, 341, 341, 341, 341, 352, 352, 359, 359, 393, 393, 402, 402]}, "(ζ, ζ, ζ)": {"ζ = 0": [0, 0, 0, 91, 91, 91, 120, 120, 120, 173, 173, 173, 230, 230, 234, 234, 234, 255, 255, 268, 268, 268, 273, 285, 285, 307, 307, 307, 321, 321, 321, 322, 322, 322, 368, 368, 368, 377, 377, 377, 433, 439], "ζ = 1/4*": [34, 34, 74, 90, 90, 98, 118, 118, 138, 168, 174, 174, 217, 217, 224, 226, 226, 261, 261, 262, 262, 265, 275, 292, 292, 313, 313, 313, 316, 321, 321, 327, 327, 331, 364, 364, 369, 374, 374, 382, 426, 433], "ζ = 1/2": [56, 56, 82, 82, 101, 102, 112, 112, 164, 180, 187, 187, 194, 194, 194, 221, 221, 257, 257, 257, 275, 275, 283, 283, 288, 299, 318, 318, 323, 323, 331, 334, 334, 335, 361, 361, 367, 367, 370, 388, 420, 422]}}, "density_of_states": {"bin_width_cm-1": 25, "percent_of_modes": [0, 1, 3, 7, 6, 2, 5, 6, 7, 3, 10, 8, 12, 10, 10, 5, 4, 1]}, "mean_frequency_cm-1": 252, "mean_frequency_by_element_cm-1": {"Co": 228, "Pt": 104, "S": 301}, "debye_temperature_of_the_mean_frequency_K": 484, "widest_gap_cm-1": 10, "branch_groups": [{"branches": 6, "range_cm-1": [0, 103], "kinetic_energy_percent": {"Pt": 80, "S": 11}}, {"branches": 28, "range_cm-1": [112, 342], "kinetic_energy_percent": {"S": 57, "Co": 39}}, {"branches": 8, "range_cm-1": [352, 439], "kinetic_energy_percent": {"S": 91}}], "zero_point_energy_meV_per_atom": 46.9, "vibrational_free_energy_meV_per_atom": {"50 K": 47, "100 K": 45, "200 K": 33, "298 K": 12, "600 K": -93, "1000 K": -291}, "vibrational_entropy_J_per_K_mol_atoms": {"50 K": 1.8, "100 K": 6.3, "200 K": 16.5, "298 K": 24.7, "600 K": 40.8, "1000 K": 53.3}, "isochoric_heat_capacity_J_per_K_mol_atoms": {"50 K": 3.7, "100 K": 10.3, "200 K": 18.7, "298 K": 21.8, "600 K": 24.1, "1000 K": 24.6}, "isochoric_specific_heat_at_298_K_J_per_g_K": 0.345, "mean_on_site_force_constant_N_per_m": {"Co": 200, "Pt": 159, "S": 184}, "rms_displacement_along_one_axis_at_298_K_Å": {"Co": 0.072, "Pt": 0.077, "S": 0.076}, "rms_displacement_along_one_axis_at_0_K_Å": {"Co": 0.039, "Pt": 0.031, "S": 0.045}}, "structure": {"origin_choice": 2, "cell": {"a": 9.507}, "sites": [["Co", "16c", 0, 0, 0], ["Pt", "8b", 0.375, 0.375, 0.375], ["S", "32e", 0.2356, 0.2356, 0.2356]], "relaxed_in": "r²SCAN", "starting_structure": "a guess, made by putting other elements into another crystal's structure, and relaxing or resizing it with learned potentials"}, "ground_state": {"method": "r²SCAN", "program": "dft", "energy_above_hull_meV_per_atom": 73, "magnetic_order": "none"}, "notes_on_the_results": {"notes": ["The zone's boundary is listed only where a wave doubles the cell. The softest mode there has 47% of its kinetic energy on Pt, 30% on S and 24% on Co, and moves the atoms mostly across the wavevector."]}, "run_times": {"this_property": ["r²SCAN single point (14 atoms, 6×6×6 k-mesh): 13 s on 4 vCPUs (AMD EPYC).", "r²SCAN single point, 14 runs: from 17 s (14 atoms, 6×6×6 k-mesh) to 45 s (28 atoms, 108 k-points) on 16 vCPUs (AMD EPYC), summing to 7.8 min.", "phonopy, phonon spectrum and thermal properties from given force constants (14 atoms): 2 s on 4 vCPUs (AMD EPYC).", "phonopy, phonon density of states from given force constants (14 atoms): 1 s on 4 vCPUs (AMD EPYC).", "phonopy, phonon dispersion from given force constants (14 atoms): 2 s on 4 vCPUs (AMD EPYC).", "Together these used 2.1 vCPU-hours."]}}